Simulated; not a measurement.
{"material": "Pm-3m SrTiO₃(110) on R-3c AlF₃(10-14)", "family": "junctions of semiconductors and insulators", "design": {"substrate": "AlF3", "film": "SrTiO3", "fit": 1}, "method": "One abrupt interface between two stoichiometric slabs in vacuum, at 0 K, with the film strained to the substrate. Each crystal was relaxed beforehand in r²SCAN+rVV10 in VASP. The learned potential PET-MAD ranked its faces and endings, and with D3 chose the arrangement, and but for a ferromagnet set the film's thinning and inner displacements and each slab's far face, which DFT holds as they are. r²SCAN+rVV10 in our DFT code (PAW, 480 eV, dipole correction) relaxed up to 6 Å on each side of the interface, and the same atoms of each slab alone, for up to three pairs of endings. The values are those of the pair with the highest work of separation less what its two cuts cost in the potential. Band edges are those of the unstrained bulk crystals in HSE06, plus any spin–orbit shift from r²SCAN in VASP, lined up by the atoms' potentials in each slab's middle, and followed to the interface along any field there.", "check_against_measurements": {"summary": "The valence offsets were compared with published measurements on 103 pairs, whatever face was measured, and the conduction offsets on 40, many of them derived from measured gaps. They were 0.91 and 0.93 eV off (root mean square). Half of the valence offsets were within 0.38 eV, but 19 missed by over 1 eV, and the worst by 3.9 eV. Sorted afterwards, those with a face that is said to be made neutral by a partly filled plane, or with a warning of a field, did no better than predicting no change, and those with a gap of over 6 eV were about 1.2 eV off. The work and the dipole are unchecked. About a fifth of the library was added after this comparison: most of its magnets, ordered alloys and semimetals, every crystal of over 24 atoms, and those with Pr, Nd or a noble gas.", "properties": {"valence offset": {"bar": "missed, with a mean error in a change of 0.92 eV, against a bar of 0.35 and 1.76 for predicting no change", "least_change_taken_as_resolved": "0.95 eV"}, "conduction offset": {"bar": "missed, with a mean error in a change of 0.70 eV, against a bar of 0.35 and 1.42 for predicting no change", "least_change_taken_as_resolved": "0.95 eV"}}}, "known_limit": "An outer plane is only partly filled on SrTiO₃(110) (which keeps O of a plane of O₂). Such a face's bare levels may be far from a real surface's, and so may the line-up where the crystals hardly bond. The comparison with measurements didn't count these among its partly filled polar planes. Where a line on other endings gives only their values, their warnings weren't printed. Such an ending may have a field, charge in its bands, next to no gap or rearranged atoms, as about half of those in a test of junctions did. Our DFT code often warns that a k-mesh, which is shifted off Γ, lacks the crystal's symmetry. For 107 bulk crystals with that warning, the HSE06 gaps were within 0.1 eV of VASP's. Its effect on the slabs is untested.", "warnings": ["Nothing tests whether the two crystals would react, or whether this interface could be grown. Other faces, endings or oxygen contents can give very different values."], "caution": "Some of these results are doubtful; see the notes after them.", "substrate": {"formula": "AlF3", "space_group": "R-3c", "lattice_lengths_A": [4.795, 4.795, 12.48], "face": "(10-14)", "cells_in_the_ending": 1, "outer_planes_before_relaxing": "F₂, Al₂F₂ at 1.0 Å, F₂ at 2.0 Å, F₂ at 2.5 Å", "hse06_gap_eV": 10.75, "spin_orbit_coupling_included": false, "bare_ionisation_energy_eV": 14.09, "bare_electron_affinity_eV": 3.34}, "film": {"formula": "SrTiO3", "space_group": "Pm-3m", "lattice_lengths_A": [3.902, 3.902, 3.902], "face": "(110)", "cells_in_the_ending": 1, "outer_planes_before_relaxing": "O, SrTiO at 1.4 Å, O₂ at 2.8 Å", "hse06_gap_eV": 3.34, "spin_orbit_coupling_included": true, "bare_ionisation_energy_eV": 7.06, "bare_electron_affinity_eV": 3.73}, "fit": "3 cells of SrTiO₃(110) on 2 of AlF₃(10-14), with [1-11] along [20-2-1], in 66.4 Å² and 233 atoms; the film is strained by +2.5% and +0.3% in the plane and −0.7% along its normal", "values": {"valence_offset_eV": 3.36, "conduction_offset_eV": -4.05, "work_of_separation_J_per_m2": 1.89, "shortest_distance_across_A": 1.8, "interface_dipole_eV": -3.66, "alignment": "straddling (type I), with the lower conduction edge in SrTiO₃ and the higher valence edge in SrTiO₃"}, "standard_errors": {}, "definitions": {"valence_offset_eV": "The film's valence edge less the substrate's.", "conduction_offset_eV": "The film's conduction edge less the substrate's.", "work_of_separation_J_per_m2": "The energy to part the interface into two relaxed slabs, with the film still strained.", "shortest_distance_across_A": "The shortest distance between an atom of the substrate and one of the film.", "interface_dipole_eV": "How far joining raises the film's levels against the substrate's, from where a common vacuum level puts them."}, "search": ["the learned potential PET-MAD, with D3's dispersion, relaxed 64 placings of 3 pairs of endings, and has a work of separation of 1.91 J/m² for this one", "AlF₃ ends, before relaxing and in one cell of its face, in F₂, Al₂F₂ at 1.0 Å, F₂ at 2.0 Å, F₂ at 2.5 Å", "SrTiO₃ ends, before relaxing and in one cell of its face, in O, SrTiO at 1.4 Å, O₂ at 2.8 Å"], "other_endings": ["in the same DFT with AlF₃ ending in F, F at 0.5 Å, Al₂F₂ at 1.5 Å, F₂ at 2.5 Å, which ranks 0.09 J/m² behind: valence offset +3.02 eV, conduction offset −4.40 eV, dipole −4.00 eV and work of separation 1.83 J/m²", "in the same DFT with AlF₃ ending in F₂, Al₂F₂ at 1.5 Å, F₂ at 2.5 Å, F₂ at 3.0 Å, which ranks 0.32 J/m² behind: valence offset +3.52 eV, conduction offset −3.90 eV, dipole −3.47 eV and work of separation 1.58 J/m²"], "bonding": "shortest distance across 1.80 Å (O–Al, the film's atom first); contacts within 1.17 times their covalent radii and 0.7 Å of both atoms' shortest: O–Al 4.5 per nm² at 1.80–1.85 Å, Ti–F 4.5 per nm² at 2.25–2.44 Å, Sr–F 10.5 per nm² at 2.35–2.85 Å", "structure": {"cell_A": [[0.0, 6.925, 0.0], [-9.59, 0.0, 0.0], [0.0, 0.0, 53.76]], "symbols": "F F Al Al F F F F F F Al Al F F F F F F Al Al F F F F F F Al Al F F F F F F Al Al F F F F F F Al Al F F F F F F Al Al F F F F F F Al Al F F F F F F Al Al F F F F F F Al Al F F F F F F Al Al F F F F F F Al Al F F F F F F Al Al F F F F F F Al Al F F F F F F Al Al F F F F F F Al Al F F F F O Sr Ti O O O Sr Ti O O O Sr Ti O O O Sr Ti O O O Sr Ti O O O Sr Ti O O O Sr Ti O O O Sr Ti O O O Sr Ti O O O Sr Ti O O O Sr Ti O O O Sr Ti O O O Sr Ti O O O Sr Ti O O O Sr Ti O O O Sr Ti O O O Sr Ti O O O Sr Ti O O O Sr Ti O O O Sr Ti O O O Sr Ti O O", "substrate_atoms": 128, "positions_from_the_learned_potential_A": [[-1.68, 4.71, 7.27], [-3.16, 1.26, 7.29], [-2.44, 1.04, 8.76], [-2.36, 4.5, 8.75], [-1.9, 2.76, 8.86], [-2.89, 6.22, 8.86], [-3.87, 4.08, 9.62], [-0.92, 0.62, 9.62], [-3.39, 1.33, 10.23], [-1.4, 4.8, 10.22], [-9.57, 4.33, 11.18], [-0.02, 0.87, 11.18], [-4.29, 6.07, 11.2], [-0.5, 2.61, 11.21], [-1.47, 0.45, 12.15], [-3.32, 3.91, 12.15], [-0.93, 4.59, 12.7], [-3.86, 1.13, 12.7], [-2.4, 0.71, 13.68], [-2.4, 4.18, 13.68], [-1.91, 2.44, 13.68], [-2.88, 5.91, 13.68], [-3.84, 3.77, 14.67], [-0.96, 0.31, 14.67], [-3.35, 0.98, 15.18], [-1.44, 4.44, 15.18], [0.0, 4.03, 16.17], [-0.0, 0.57, 16.17], [-4.31, 5.76, 16.17], [-0.48, 2.3, 16.17], [-1.44, 0.16, 17.17], [-3.35, 3.63, 17.17], [-0.96, 4.3, 17.67], [-3.84, 0.83, 17.67], [-2.4, 0.43, 18.67], [-2.4, 3.89, 18.67], [-1.91, 2.16, 18.67], [-2.88, 5.62, 18.67], [-3.84, 3.48, 19.66], [-0.96, 0.02, 19.66], [-3.35, 0.69, 20.17], [-1.44, 4.15, 20.17], [0.0, 3.75, 21.16], [-0.0, 0.29, 21.16], [-4.31, 5.48, 21.16], [-0.48, 2.02, 21.16], [-1.41, 6.81, 22.2], [-3.32, 3.32, 22.07], [-0.96, 4.01, 22.67], [-3.82, 0.59, 22.65], [-2.4, 0.16, 23.68], [-2.46, 3.62, 23.59], [-1.9, 1.9, 23.68], [-2.93, 5.35, 23.57], [-3.93, 3.15, 24.48], [-0.99, 6.67, 24.78], [-3.4, 0.39, 25.13], [-1.53, 4.08, 25.09], [-0.18, 3.6, 26.0], [-4.76, 6.8, 26.22], [-4.17, 5.11, 26.13], [-0.62, 1.87, 26.01], [-1.31, 6.35, 27.36], [-3.1, 2.91, 26.76], [-6.47, 4.71, 7.27], [-7.95, 1.26, 7.29], [-7.24, 1.04, 8.76], [-7.15, 4.5, 8.75], [-6.69, 2.76, 8.86], [-7.68, 6.22, 8.86], [-8.67, 4.08, 9.62], [-5.72, 0.62, 9.62], [-8.19, 1.33, 10.23], [-6.2, 4.8, 10.22], [-4.77, 4.33, 11.18], [-4.82, 0.87, 11.18], [-9.09, 6.07, 11.2], [-5.3, 2.61, 11.21], [-6.27, 0.45, 12.15], [-8.12, 3.91, 12.15], [-5.73, 4.59, 12.7], [-8.66, 1.13, 12.7], [-7.19, 0.71, 13.68], [-7.19, 4.18, 13.68], [-6.71, 2.44, 13.68], [-7.68, 5.91, 13.68], [-8.63, 3.77, 14.67], [-5.75, 0.31, 14.67], [-8.15, 0.98, 15.18], [-6.24, 4.44, 15.18], [-4.8, 4.03, 16.17], [-4.8, 0.57, 16.17], [-9.11, 5.76, 16.17], [-5.28, 2.3, 16.17], [-6.24, 0.16, 17.17], [-8.15, 3.63, 17.17], [-5.75, 4.3, 17.67], [-8.63, 0.83, 17.67], [-7.19, 0.43, 18.67], [-7.19, 3.89, 18.67], [-6.71, 2.16, 18.67], [-7.68, 5.62, 18.67], [-8.63, 3.48, 19.66], [-5.75, 0.02, 19.66], [-8.15, 0.69, 20.17], [-6.24, 4.15, 20.17], [-4.8, 3.75, 21.16], [-4.8, 0.29, 21.16], [-9.11, 5.48, 21.16], [-5.28, 2.02, 21.16], [-6.22, 6.8, 22.2], [-8.17, 3.34, 22.22], [-5.74, 4.02, 22.67], [-8.62, 0.54, 22.67], [-7.19, 0.12, 23.71], [-7.14, 3.6, 23.7], [-6.71, 1.86, 23.7], [-7.7, 5.31, 23.7], [-8.57, 3.23, 24.8], [-5.8, 6.55, 24.73], [-8.19, 0.42, 25.2], [-6.21, 3.84, 25.22], [-4.69, 3.33, 26.13], [-0.03, 0.18, 26.29], [-9.01, 5.21, 26.32], [-5.42, 1.6, 26.12], [-6.13, 6.19, 27.36], [-0.57, 3.57, 27.72], [-8.3, 0.85, 46.49], [-9.22, 5.62, 45.42], [-9.12, 1.98, 45.45], [-7.75, 3.51, 45.54], [-0.58, 3.57, 44.21], [-8.57, 1.22, 43.91], [-7.66, 3.32, 42.67], [-1.27, 4.44, 42.71], [-9.26, 5.7, 42.7], [-8.46, 1.06, 41.33], [-0.47, 3.37, 41.33], [-9.26, 5.68, 39.96], [-9.26, 2.22, 39.96], [-7.66, 3.37, 39.96], [-0.47, 3.37, 38.59], [-8.46, 1.06, 38.59], [-7.66, 3.37, 37.22], [-1.27, 4.53, 37.22], [-9.26, 5.68, 37.22], [-8.46, 1.06, 35.85], [-0.47, 3.37, 35.85], [-9.26, 5.68, 34.48], [-9.26, 2.22, 34.48], [-7.66, 3.37, 34.48], [-0.51, 3.36, 33.13], [-8.46, 1.04, 33.14], [-7.68, 3.35, 31.75], [-1.2, 4.55, 31.69], [-9.22, 5.65, 31.8], [-8.53, 1.08, 30.46], [-0.48, 3.41, 30.43], [-9.17, 5.57, 29.09], [-9.19, 2.07, 29.07], [-7.81, 3.33, 29.01], [-8.71, 0.82, 27.77], [-1.91, 5.46, 46.49], [-2.83, 3.31, 45.42], [-2.73, 6.59, 45.45], [-1.35, 1.2, 45.54], [-3.78, 1.26, 44.21], [-2.18, 5.84, 43.91], [-1.27, 1.01, 42.67], [-4.46, 2.13, 42.71], [-2.87, 3.39, 42.7], [-2.07, 5.68, 41.33], [-3.66, 1.06, 41.33], [-2.87, 3.37, 39.96], [-2.87, 6.84, 39.96], [-1.27, 1.06, 39.96], [-3.66, 1.06, 38.59], [-2.07, 5.68, 38.59], [-1.27, 1.06, 37.22], [-4.46, 2.22, 37.22], [-2.87, 3.37, 37.22], [-2.07, 5.68, 35.85], [-3.66, 1.06, 35.85], [-2.87, 3.37, 34.48], [-2.87, 6.84, 34.48], [-1.27, 1.06, 34.48], [-3.67, 1.08, 33.11], [-2.1, 5.72, 33.08], [-1.24, 1.08, 31.79], [-4.46, 2.26, 31.79], [-2.94, 3.4, 31.71], [-1.9, 5.7, 30.25], [-3.79, 1.07, 30.35], [-2.83, 3.41, 29.05], [-2.85, 0.07, 29.07], [-1.44, 1.31, 29.19], [-3.86, 0.46, 27.68], [-5.1, 3.16, 46.49], [-6.02, 1.0, 45.42], [-5.92, 4.28, 45.45], [-4.55, 5.82, 45.54], [-6.97, 5.87, 44.21], [-5.37, 3.53, 43.91], [-4.46, 5.63, 42.67], [-7.66, 6.75, 42.71], [-6.06, 1.09, 42.7], [-5.26, 3.37, 41.33], [-6.86, 5.68, 41.33], [-6.06, 1.06, 39.96], [-6.06, 4.53, 39.96], [-4.46, 5.68, 39.96], [-6.86, 5.68, 38.59], [-5.26, 3.37, 38.59], [-4.46, 5.68, 37.22], [-7.66, 6.84, 37.22], [-6.06, 1.06, 37.22], [-5.26, 3.37, 35.85], [-6.86, 5.68, 35.85], [-6.06, 1.06, 34.48], [-6.06, 4.53, 34.48], [-4.46, 5.68, 34.48], [-6.82, 5.63, 33.06], [-5.26, 3.35, 33.16], [-4.41, 5.73, 31.81], [-7.58, 6.83, 31.75], [-6.09, 1.04, 31.82], [-5.44, 3.34, 30.47], [-6.92, 5.82, 30.21], [-6.09, 1.25, 28.83], [-5.85, 4.56, 29.11], [-4.3, 5.46, 29.33], [-5.36, 3.45, 27.79]], "relaxed_positions_A": [[-1.68, 4.71, 7.27], [-3.16, 1.26, 7.29], [-2.44, 1.04, 8.76], [-2.36, 4.5, 8.75], [-1.9, 2.76, 8.86], [-2.89, 6.22, 8.86], [-3.87, 4.08, 9.62], [-0.92, 0.62, 9.62], [-3.39, 1.33, 10.23], [-1.4, 4.8, 10.22], [-9.57, 4.33, 11.18], [-0.02, 0.87, 11.18], [-4.29, 6.07, 11.2], [-0.5, 2.61, 11.21], [-1.47, 0.45, 12.15], [-3.32, 3.91, 12.15], [-0.93, 4.59, 12.7], [-3.86, 1.13, 12.7], [-2.4, 0.71, 13.68], [-2.4, 4.18, 13.68], [-1.91, 2.44, 13.68], [-2.88, 5.91, 13.68], [-3.84, 3.77, 14.67], [-0.96, 0.31, 14.67], [-3.35, 0.98, 15.18], [-1.44, 4.44, 15.18], [0.0, 4.03, 16.17], [0.0, 0.57, 16.17], [-4.31, 5.76, 16.17], [-0.48, 2.3, 16.17], [-1.44, 0.16, 17.17], [-3.35, 3.63, 17.17], [-0.96, 4.3, 17.67], [-3.84, 0.83, 17.67], [-2.4, 0.43, 18.67], [-2.4, 3.89, 18.67], [-1.91, 2.16, 18.67], [-2.88, 5.62, 18.67], [-3.84, 3.48, 19.66], [-0.96, 0.02, 19.66], [-3.35, 0.69, 20.17], [-1.44, 4.15, 20.17], [0.0, 3.75, 21.16], [0.0, 0.29, 21.16], [-4.31, 5.48, 21.16], [-0.48, 2.02, 21.16], [-1.41, 6.81, 22.2], [-3.32, 3.32, 22.07], [-0.96, 4.02, 22.66], [-3.82, 0.59, 22.64], [-2.4, 0.16, 23.68], [-2.46, 3.62, 23.58], [-1.91, 1.91, 23.67], [-2.92, 5.35, 23.57], [-3.93, 3.16, 24.47], [-0.99, 6.67, 24.77], [-3.4, 0.39, 25.12], [-1.53, 4.08, 25.08], [-0.18, 3.59, 26.0], [-4.76, 6.8, 26.2], [-4.18, 5.11, 26.11], [-0.62, 1.87, 26.0], [-1.32, 6.36, 27.33], [-3.1, 2.92, 26.75], [-6.47, 4.71, 7.27], [-7.95, 1.26, 7.29], [-7.24, 1.04, 8.76], [-7.15, 4.5, 8.75], [-6.69, 2.76, 8.86], [-7.68, 6.22, 8.86], [-8.67, 4.08, 9.62], [-5.72, 0.62, 9.62], [-8.19, 1.33, 10.23], [-6.2, 4.8, 10.22], [-4.77, 4.33, 11.18], [-4.82, 0.87, 11.18], [-9.09, 6.07, 11.2], [-5.3, 2.61, 11.21], [-6.27, 0.45, 12.15], [-8.12, 3.91, 12.15], [-5.73, 4.59, 12.7], [-8.66, 1.13, 12.7], [-7.19, 0.71, 13.68], [-7.19, 4.18, 13.68], [-6.71, 2.44, 13.68], [-7.68, 5.91, 13.68], [-8.63, 3.77, 14.67], [-5.75, 0.31, 14.67], [-8.15, 0.98, 15.18], [-6.24, 4.44, 15.18], [-4.8, 4.03, 16.17], [-4.8, 0.57, 16.17], [-9.11, 5.76, 16.17], [-5.28, 2.3, 16.17], [-6.24, 0.16, 17.17], [-8.15, 3.63, 17.17], [-5.75, 4.3, 17.67], [-8.63, 0.83, 17.67], [-7.19, 0.43, 18.67], [-7.19, 3.89, 18.67], [-6.71, 2.16, 18.67], [-7.68, 5.62, 18.67], [-8.63, 3.48, 19.66], [-5.75, 0.02, 19.66], [-8.15, 0.69, 20.17], [-6.24, 4.15, 20.17], [-4.8, 3.75, 21.16], [-4.8, 0.29, 21.16], [-9.11, 5.48, 21.16], [-5.28, 2.02, 21.16], [-6.22, 6.81, 22.19], [-8.17, 3.34, 22.21], [-5.74, 4.02, 22.66], [-8.62, 0.54, 22.67], [-7.2, 0.13, 23.7], [-7.15, 3.61, 23.69], [-6.71, 1.87, 23.69], [-7.7, 5.32, 23.69], [-8.58, 3.23, 24.79], [-5.8, 6.56, 24.71], [-8.19, 0.42, 25.18], [-6.21, 3.84, 25.21], [-4.69, 3.33, 26.12], [-0.03, 0.17, 26.28], [-9.03, 5.21, 26.31], [-5.41, 1.61, 26.09], [-6.14, 6.2, 27.32], [-0.58, 3.58, 27.71], [-8.3, 0.84, 46.49], [-9.23, 5.62, 45.42], [-9.13, 1.97, 45.45], [-7.75, 3.5, 45.54], [-0.58, 3.56, 44.2], [-8.58, 1.22, 43.91], [-7.66, 3.32, 42.66], [-1.27, 4.44, 42.71], [-9.26, 5.7, 42.7], [-8.46, 1.06, 41.33], [-0.47, 3.37, 41.33], [-9.26, 5.68, 39.96], [-9.26, 2.22, 39.96], [-7.67, 3.37, 39.96], [-0.47, 3.37, 38.59], [-8.46, 1.06, 38.59], [-7.67, 3.37, 37.22], [-1.27, 4.52, 37.22], [-9.26, 5.68, 37.22], [-8.46, 1.06, 35.85], [-0.47, 3.37, 35.85], [-9.26, 5.68, 34.48], [-9.26, 2.22, 34.48], [-7.67, 3.37, 34.48], [-0.51, 3.36, 33.12], [-8.46, 1.04, 33.13], [-7.69, 3.34, 31.75], [-1.21, 4.55, 31.69], [-9.23, 5.65, 31.79], [-8.54, 1.08, 30.45], [-0.49, 3.41, 30.41], [-9.19, 5.58, 29.09], [-9.2, 2.07, 29.07], [-7.82, 3.34, 29.01], [-8.72, 0.81, 27.76], [-1.91, 5.46, 46.49], [-2.83, 3.31, 45.42], [-2.73, 6.59, 45.45], [-1.36, 1.2, 45.54], [-3.78, 1.25, 44.2], [-2.18, 5.84, 43.91], [-1.27, 1.01, 42.66], [-4.47, 2.13, 42.71], [-2.87, 3.39, 42.7], [-2.07, 5.68, 41.33], [-3.67, 1.06, 41.33], [-2.87, 3.37, 39.96], [-2.87, 6.83, 39.96], [-1.27, 1.06, 39.96], [-3.67, 1.06, 38.59], [-2.07, 5.68, 38.59], [-1.27, 1.06, 37.22], [-4.47, 2.22, 37.22], [-2.87, 3.37, 37.22], [-2.07, 5.68, 35.85], [-3.67, 1.06, 35.85], [-2.87, 3.37, 34.48], [-2.87, 6.83, 34.48], [-1.27, 1.06, 34.48], [-3.67, 1.08, 33.1], [-2.1, 5.72, 33.07], [-1.24, 1.08, 31.79], [-4.46, 2.26, 31.78], [-2.94, 3.4, 31.71], [-1.91, 5.69, 30.24], [-3.79, 1.08, 30.34], [-2.84, 3.4, 29.04], [-2.86, 0.07, 29.06], [-1.44, 1.3, 29.19], [-3.87, 0.46, 27.67], [-5.11, 3.15, 46.49], [-6.03, 1.0, 45.42], [-5.93, 4.28, 45.45], [-4.56, 5.81, 45.54], [-6.98, 5.87, 44.2], [-5.38, 3.53, 43.91], [-4.47, 5.63, 42.66], [-7.67, 6.75, 42.71], [-6.07, 1.08, 42.7], [-5.27, 3.37, 41.33], [-6.87, 5.68, 41.33], [-6.07, 1.06, 39.96], [-6.07, 4.52, 39.96], [-4.47, 5.68, 39.96], [-6.87, 5.68, 38.59], [-5.27, 3.37, 38.59], [-4.47, 5.68, 37.22], [-7.67, 6.83, 37.22], [-6.07, 1.06, 37.22], [-5.27, 3.37, 35.85], [-6.87, 5.68, 35.85], [-6.07, 1.06, 34.48], [-6.07, 4.52, 34.48], [-4.47, 5.68, 34.48], [-6.83, 5.63, 33.05], [-5.26, 3.34, 33.16], [-4.42, 5.72, 31.8], [-7.59, 6.83, 31.75], [-6.1, 1.04, 31.81], [-5.45, 3.35, 30.47], [-6.93, 5.82, 30.2], [-6.1, 1.23, 28.83], [-5.86, 4.55, 29.1], [-4.32, 5.46, 29.32], [-5.36, 3.44, 27.78]], "largest_force_eV_per_A": 0.05}, "notes_on_the_results": {"warnings": ["The interface has rearranged, moving an atom of F in AlF₃ by 2.2 Å and an atom of O in SrTiO₃ by 2.5 Å. The work includes that, and another search could end elsewhere."]}, "run_times": ["structure search with the learned potential PET-MAD and D3 (233 atoms): 1,415 s on 16 vCPUs (AMD EPYC).", "r²SCAN+rVV10 potentials and edges of a bulk crystal in our DFT code, 2 runs (5 to 8 atoms): 4 to 9 s each on 16 vCPUs (AMD EPYC).", "HSE06 band edges of a bulk crystal in our DFT code, 2 runs (5 to 8 atoms): 5 to 10 s each on 16 vCPUs (Intel Xeon).", "r²SCAN+rVV10 relaxation of a slab in our DFT code, 7 runs (105 to 233 atoms): 80 to 1,167 s each on 16 vCPUs (AMD EPYC, Intel Xeon).", "r²SCAN+rVV10 single point of a slab in our DFT code, 7 runs (105 to 233 atoms): 39 to 697 s each on 16 vCPUs (AMD EPYC, Intel Xeon)."]}